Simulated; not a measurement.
{"material": "P6₃/mmc BaAgSb(10-10) on P3₁21 BiPO₄(10-10)", "family": "junctions of semiconductors and insulators", "design": {"substrate": "BiPO4", "film": "BaAgSb", "fit": 1}, "method": "One abrupt interface between two stoichiometric slabs in vacuum, at 0 K, with the film strained to the substrate. Indices are on the axes of each space group's standard setting. Each crystal was relaxed beforehand in r²SCAN+rVV10 in VASP. The learned potential PET-MAD ranked its faces and endings, and with D3 chose the arrangement, and but for magnetic metals and some other magnets set the film's thinning and inner displacements and each slab's far face, which DFT holds as they are. r²SCAN+rVV10 in our DFT code (PAW, 480 eV, dipole correction) relaxed up to 6 Å on each side of the interface, and the same atoms of each slab alone, for up to three pairs of endings. The values are those of the pair with the highest work of separation less the cost of its two cuts, which is the potential's. A further search with PET-MAD and D3 then tried BiPO₄(10-10) with further neutral cuts. Its best pair of endings was relaxed in the same way, with its next if that was within 0.5 J/m², unless the potential put them over 1.5 J/m² behind the first search's best. They're ranked against single points of the first search's leading pair on that build, whose relaxed bare film they use where they share it. In that ranking the cuts' costs are from the bare slabs' DFT energies. Any lead of under 0.4 J/m² then counts as a tie, as does one against a further pair that rests on the cost of a slab whose two faces are unlike. Band edges are those of the unstrained bulk crystals in HSE06, plus any spin–orbit shift, lined up by the atoms' potentials in each slab's middle, and followed to the interface along any field there. The spin–orbit shifts of BiPO₄ and BaAgSb are HSE06's own, on that build. They're how far the whole zone's edges move, against the mean potential, when the coupling is turned on.", "check_against_measurements": {"summary": "The valence offsets were compared with published measurements on 103 pairs, whatever face was measured, and the conduction offsets on 40, many of them derived from measured gaps. They were 0.91 and 0.93 eV off (root mean square). Half of the valence offsets were within 0.38 eV, but 19 missed by over 1 eV, and the worst by 3.9 eV. Sorted afterwards, those with a face that is said to be made neutral by a partly filled plane, or with a warning of a field, did no better than predicting no change, and those with a gap of over 6 eV were about 1.2 eV off. The work and the dipole are unchecked. About a fifth of the library was added after this comparison: most of its magnets, ordered alloys and semimetals, every crystal of over 24 atoms, and those with Pr, Nd or a noble gas.", "properties": {"valence offset": {"bar": "missed, with a mean error in a change of 0.92 eV, against a bar of 0.35 and 1.76 for predicting no change", "least_change_taken_as_resolved": "0.95 eV"}, "conduction offset": {"bar": "missed, with a mean error in a change of 0.70 eV, against a bar of 0.35 and 1.42 for predicting no change", "least_change_taken_as_resolved": "0.95 eV"}}}, "warnings": ["Nothing tests how far the two crystals would react in time, or whether this interface could be grown. Other faces, endings or oxygen contents can give very different values."], "caution": "Some of these results are doubtful; see the notes after them.", "substrate": {"formula": "BiPO4", "space_group": "P3_121", "lattice_lengths_A": [6.953, 6.953, 6.444], "face": "(10-10)", "cells_in_the_ending": 1, "outer_planes_before_relaxing": "O, BiO at 0.8 Å, PO at 1.3 Å, O at 2.4 Å (the cut goes through a plane of Bi₂PO₂, and leaves it partly filled, with BiPO)", "on_the_relaxed_bare_face": "each element's outermost atom lies at a depth of 0.0 Å for O, 1.1 Å for P and 1.3 Å for Bi", "hse06_gap_eV": 4.91, "r2scan_rvv10_gap_without_spin_orbit_coupling_eV": 4.89, "spin_orbit_coupling_included": true, "bare_ionisation_energy_eV": 8.91, "bare_electron_affinity_eV": 4.0}, "film": {"formula": "BaAgSb", "space_group": "P6_3/mmc", "lattice_lengths_A": [4.844, 4.844, 9.208], "face": "(10-10)", "cells_in_the_ending": 1, "outer_planes_before_relaxing": "Ag, Sb at 1.4 Å, Ba₂ at 2.8 Å", "on_the_relaxed_bare_face": "each element's outermost atom lies at a depth of 0.0 Å for Ag, 1.1 Å for Sb and 2.5 Å for Ba", "note": "The lattice lengths are the unstrained crystal's, and the bare levels the strained film's.", "hse06_gap_eV": 0.32, "r2scan_rvv10_gap_without_spin_orbit_coupling_eV": 0.26, "spin_orbit_coupling_included": true, "bare_ionisation_energy_eV": 3.39, "bare_electron_affinity_eV": 3.06}, "fit": "2 cells of BaAgSb(10-10) on 2 of BiPO₄(10-10), with [0001] along [1-213], in 89.6 Å² and 180 atoms; the film is strained by +4.9% and −4.3% in the plane and +0.3% along its normal", "values": {"valence_offset_eV": null, "conduction_offset_eV": null, "work_of_separation_J_per_m2": 1.04, "shortest_distance_across_A": 2.47, "interface_dipole_eV": null, "alignment": null}, "standard_errors": {"work_of_separation_J_per_m2": 0.23, "valence_offset_eV": null, "conduction_offset_eV": null, "interface_dipole_eV": null, "shortest_distance_across_A": 0.08}, "definitions": {"valence_offset_eV": "The film's valence edge less the substrate's.", "conduction_offset_eV": "The film's conduction edge less the substrate's.", "work_of_separation_J_per_m2": "The energy to part the interface into two relaxed slabs, with the film still strained.", "shortest_distance_across_A": "The shortest distance between an atom of the substrate and one of the film.", "interface_dipole_eV": "How far joining raises the film's levels against the substrate's, from where a common vacuum level puts them.", "standard_errors": "Rough allowances for tied endings, a field in a slab, charge in r²SCAN's bands or a semimetal's gap on the k-mesh. They aren't statistical, and leave out the method's own error."}, "search": ["the learned potential PET-MAD, with D3's dispersion, relaxed 32 placings in its first search and 32 more in its further one, and has a work of separation of 0.85 J/m² for the reported placing", "BiPO₄ ends, before relaxing and in one cell of its face, in O, BiO at 0.8 Å, PO at 1.3 Å, O at 2.4 Å (the cut goes through a plane of Bi₂PO₂, and leaves it partly filled, with BiPO)", "BaAgSb ends, before relaxing and in one cell of its face, in Ag, Sb at 1.4 Å, Ba₂ at 2.8 Å"], "other_endings": null, "bonding": "shortest distance across 2.47 Å (Ba–O, the film's atom first); contacts within 1.17 times their covalent radii and 0.7 Å of both atoms' shortest: Ba–O 12.3 per nm² at 2.47–3.14 Å, Ag–Bi 3.3 per nm² at 2.76–2.89 Å, Sb–Bi 1.1 per nm² at 2.97 Å, Ba–P 1.1 per nm² at 3.23 Å", "structure": {"cell_A": [[6.444, 6.953, 0.0], [-6.444, 6.953, 0.0], [0.0, 0.0, 57.6]], "symbols": "O O Bi P O O O O Bi P O O O O O P Bi O O Bi P O O O O O Bi P O O O O O P Bi O O Bi P O O O O O Bi P O O O O P Bi O O O O Bi P O O O O Bi P O O O O O P Bi O O Bi P O O O O O Bi P O O O O O P Bi O O Bi P O O O O O Bi P O O O O P Bi O O Ag Sb Ba Ba Ag Sb Ag Sb Ba Ba Ag Sb Ag Sb Ba Ba Ag Sb Ag Sb Ba Ba Ag Sb Ag Sb Ba Ba Ag Sb Ag Sb Ba Ba Sb Ag Ag Sb Ba Ba Ag Sb Ag Sb Ba Ba Ag Sb Ag Sb Ba Ba Ag Sb Ag Sb Ba Ba Ag Sb Ag Sb Ba Ba Ag Sb Ag Sb Ba Ba Sb Ag", "substrate_atoms": 108, "positions_from_the_learned_potential_A": [[-1.29, 6.99, 7.14], [-3.29, 8.64, 6.85], [-4.97, 8.03, 8.03], [-2.16, 7.97, 7.83], [-3.1, 7.48, 9.01], [-1.22, 9.1, 8.39], [3.21, 4.66, 8.89], [1.25, 2.93, 9.12], [-1.2, 10.68, 9.86], [2.28, 3.91, 9.86], [-3.17, 10.02, 10.74], [1.35, 4.79, 10.73], [-0.82, 8.89, 11.22], [-1.11, 11.78, 12.08], [-5.63, 7.21, 12.16], [-0.0, 1.53, 12.46], [-3.22, 8.62, 12.71], [3.27, 6.09, 12.82], [1.03, 2.61, 12.84], [1.07, 5.14, 12.95], [4.3, 5.0, 13.19], [3.45, 3.75, 13.47], [-1.03, 8.26, 13.59], [-1.31, 12.34, 14.42], [-3.45, 8.24, 14.89], [1.12, 6.51, 15.09], [-1.07, 7.1, 15.84], [-4.3, 7.37, 15.84], [3.18, 6.51, 16.59], [-5.14, 8.24, 16.79], [-0.84, 12.34, 17.26], [-1.12, 8.26, 18.09], [0.84, 3.75, 18.21], [-0.0, 5.0, 18.49], [3.22, 5.14, 18.73], [-3.18, 9.56, 18.84], [1.03, 6.09, 18.86], [1.07, 1.67, 18.98], [-2.13, 8.49, 19.21], [-2.97, 7.25, 19.58], [-1.01, 11.72, 19.64], [-1.21, 8.91, 20.39], [3.13, 4.69, 21.01], [1.08, 3.24, 20.92], [-1.12, 10.51, 21.82], [2.2, 3.79, 21.83], [-3.32, 9.53, 22.22], [1.56, 4.49, 23.0], [-1.77, 6.55, 22.39], [-0.25, 1.73, 22.91], [0.13, 1.79, 24.42], [-3.94, 7.46, 22.96], [1.69, 1.9, 24.51], [-2.39, 7.5, 24.54], [5.15, 6.99, 7.14], [3.15, 8.64, 6.85], [1.47, 8.03, 8.03], [4.29, 7.97, 7.83], [3.35, 7.48, 9.01], [-1.22, 2.15, 8.39], [-3.24, 4.66, 8.89], [1.25, 9.88, 9.12], [-1.2, 3.73, 9.86], [2.28, 10.87, 9.86], [3.27, 10.02, 10.74], [1.35, 11.74, 10.73], [-0.82, 1.94, 11.22], [-1.11, 4.83, 12.08], [0.82, 7.21, 12.16], [0.0, 8.48, 12.46], [3.22, 8.62, 12.71], [-3.18, 6.09, 12.82], [1.03, 9.56, 12.84], [1.07, 12.1, 12.95], [-2.15, 5.0, 13.19], [-2.99, 3.75, 13.47], [-1.03, 1.31, 13.59], [-1.31, 5.39, 14.42], [2.99, 8.24, 14.89], [-5.32, 6.51, 15.09], [5.37, 7.1, 15.84], [2.15, 7.37, 15.84], [-3.27, 6.51, 16.59], [1.31, 8.24, 16.79], [-0.84, 5.39, 17.26], [-1.12, 1.31, 18.09], [0.84, 10.7, 18.21], [0.0, 11.96, 18.49], [-3.22, 5.14, 18.73], [3.27, 9.56, 18.84], [-5.42, 6.09, 18.86], [1.07, 8.62, 18.98], [4.3, 8.49, 19.21], [3.48, 7.23, 19.55], [-1.03, 4.79, 19.64], [-1.3, 1.96, 20.43], [-3.43, 4.81, 20.93], [1.07, 10.17, 21.24], [-0.99, 3.59, 21.82], [2.22, 10.93, 21.95], [3.23, 9.86, 22.49], [1.69, 11.82, 23.08], [-0.5, 3.0, 25.12], [-0.02, 6.62, 24.32], [-1.15, 7.3, 23.57], [2.11, 7.88, 23.33], [-0.66, 8.7, 23.12], [-0.24, 0.48, 25.12], [-4.33, 8.27, 50.75], [0.49, 3.04, 49.63], [-5.96, 6.57, 48.15], [-2.71, 9.96, 48.15], [-2.72, 6.53, 46.84], [0.5, 10.01, 46.9], [-1.11, 11.74, 45.4], [-4.34, 8.27, 45.44], [-1.11, 1.32, 44.02], [2.11, 4.79, 44.03], [-4.33, 8.27, 42.64], [-1.11, 11.74, 42.61], [3.72, 6.53, 41.2], [0.5, 3.05, 41.23], [-5.94, 6.53, 39.82], [-2.72, 10.0, 39.82], [-2.72, 6.53, 38.44], [0.5, 10.01, 38.41], [-1.11, 11.74, 36.99], [-4.34, 8.27, 37.02], [-1.11, 1.32, 35.61], [2.11, 4.79, 35.61], [-4.33, 8.27, 34.23], [-1.11, 11.74, 34.2], [3.72, 6.53, 32.79], [0.5, 3.05, 32.82], [-5.94, 6.53, 31.4], [-2.72, 10.0, 31.41], [-2.69, 6.5, 30.06], [0.48, 10.06, 29.98], [-1.31, 11.68, 28.59], [-4.33, 8.24, 28.72], [-1.02, 1.45, 27.43], [1.4, 4.64, 25.63], [-1.5, 11.32, 25.91], [4.04, 6.64, 24.87], [-1.11, 4.79, 50.75], [-2.73, 6.52, 49.63], [-2.74, 3.09, 48.15], [0.51, 6.49, 48.15], [0.5, 3.06, 46.84], [3.72, 6.53, 46.9], [2.11, 8.27, 45.4], [-1.11, 4.79, 45.44], [-4.33, 4.79, 44.02], [-1.11, 8.27, 44.03], [-1.11, 4.79, 42.64], [2.11, 8.27, 42.61], [0.5, 10.01, 41.2], [-2.73, 6.53, 41.23], [-2.72, 3.06, 39.82], [0.5, 6.53, 39.82], [0.5, 3.05, 38.44], [3.72, 6.53, 38.41], [2.11, 8.27, 36.99], [-1.11, 4.79, 37.02], [-4.33, 4.79, 35.61], [-1.11, 8.27, 35.61], [-1.11, 4.79, 34.23], [2.11, 8.27, 34.2], [0.5, 10.01, 32.79], [-2.73, 6.53, 32.82], [-2.72, 3.06, 31.4], [0.5, 6.53, 31.41], [0.55, 3.17, 30.01], [3.76, 6.58, 30.06], [1.92, 8.09, 28.74], [-1.09, 4.87, 28.56], [-4.49, 5.02, 27.24], [-1.32, 8.16, 27.0], [2.33, 8.57, 26.05], [0.64, 10.18, 24.73]], "relaxed_positions_A": [[-1.29, 6.99, 7.14], [-3.29, 8.64, 6.85], [-4.97, 8.03, 8.03], [-2.16, 7.97, 7.83], [-3.1, 7.48, 9.01], [-1.22, 9.1, 8.39], [3.21, 4.66, 8.89], [1.25, 2.93, 9.12], [-1.2, 10.68, 9.86], [2.28, 3.91, 9.86], [-3.17, 10.02, 10.74], [1.35, 4.79, 10.73], [-0.82, 8.89, 11.22], [-1.11, 11.78, 12.08], [-5.63, 7.21, 12.16], [0.0, 1.53, 12.46], [-3.22, 8.62, 12.71], [3.27, 6.09, 12.82], [1.03, 2.61, 12.84], [1.07, 5.14, 12.95], [4.3, 5.0, 13.19], [3.45, 3.75, 13.47], [-1.03, 8.26, 13.59], [-1.31, 12.34, 14.42], [-3.45, 8.24, 14.89], [1.12, 6.51, 15.09], [-1.07, 7.1, 15.84], [-4.3, 7.37, 15.84], [3.18, 6.51, 16.59], [-5.14, 8.24, 16.79], [-0.84, 12.34, 17.26], [-1.12, 8.26, 18.09], [0.84, 3.75, 18.21], [0.0, 5.0, 18.49], [3.22, 5.14, 18.73], [-3.18, 9.56, 18.84], [1.03, 6.09, 18.86], [1.07, 1.67, 18.98], [-2.1, 8.53, 19.25], [-2.92, 7.26, 19.6], [-1.06, 11.77, 19.59], [-1.21, 8.95, 20.43], [2.83, 4.82, 20.94], [1.1, 2.94, 21.0], [-1.1, 10.62, 22.08], [2.13, 3.77, 21.81], [-3.24, 9.68, 22.28], [1.34, 4.38, 22.96], [-1.47, 4.71, 23.97], [-0.36, 1.6, 23.07], [0.35, 1.33, 24.42], [-3.91, 7.32, 22.2], [1.84, 0.94, 24.15], [-2.38, 6.6, 25.32], [5.15, 6.99, 7.14], [3.15, 8.64, 6.85], [1.47, 8.03, 8.03], [4.29, 7.97, 7.83], [3.35, 7.48, 9.01], [-1.22, 2.15, 8.39], [-3.24, 4.66, 8.89], [1.25, 9.88, 9.12], [-1.2, 3.73, 9.86], [2.28, 10.87, 9.86], [3.27, 10.02, 10.74], [1.35, 11.74, 10.73], [-0.82, 1.94, 11.22], [-1.11, 4.83, 12.08], [0.82, 7.21, 12.16], [0.0, 8.48, 12.46], [3.22, 8.62, 12.71], [-3.18, 6.09, 12.82], [1.03, 9.56, 12.84], [1.07, 12.1, 12.95], [-2.15, 5.0, 13.19], [-2.99, 3.75, 13.47], [-1.03, 1.31, 13.59], [-1.31, 5.39, 14.42], [2.99, 8.24, 14.89], [-5.32, 6.51, 15.09], [5.37, 7.1, 15.84], [2.15, 7.37, 15.84], [-3.27, 6.51, 16.59], [1.31, 8.24, 16.79], [-0.84, 5.39, 17.26], [-1.12, 1.31, 18.09], [0.84, 10.7, 18.21], [0.0, 11.96, 18.49], [-3.22, 5.14, 18.73], [3.27, 9.56, 18.84], [-5.42, 6.09, 18.86], [1.07, 8.62, 18.98], [4.29, 8.46, 19.22], [3.4, 7.23, 19.46], [-1.03, 4.77, 19.61], [-1.31, 1.82, 20.45], [-3.32, 4.98, 20.96], [1.03, 10.55, 21.11], [-0.98, 3.44, 22.02], [2.23, 11.08, 21.9], [3.07, 9.88, 22.41], [1.82, 12.08, 23.02], [0.26, 2.52, 25.36], [-0.05, 6.73, 24.45], [-1.48, 6.22, 24.15], [1.63, 7.87, 23.06], [-1.96, 6.96, 22.85], [-0.26, 0.12, 25.13], [-4.43, 8.22, 50.47], [0.39, 2.99, 49.35], [-6.06, 6.52, 47.88], [-2.81, 9.91, 47.88], [-2.82, 6.48, 46.56], [0.4, 9.95, 46.62], [-1.22, 11.69, 45.12], [-4.44, 8.22, 45.16], [-1.21, 1.26, 43.75], [2.01, 4.74, 43.75], [-4.43, 8.22, 42.37], [-1.21, 11.69, 42.34], [3.62, 6.48, 40.92], [0.4, 3.0, 40.95], [-6.05, 6.48, 39.54], [-2.82, 9.95, 39.54], [-2.82, 6.48, 38.16], [0.4, 9.95, 38.13], [-1.21, 11.69, 36.72], [-4.44, 8.21, 36.75], [-1.21, 1.26, 35.33], [2.01, 4.74, 35.34], [-4.43, 8.22, 33.95], [-1.21, 11.69, 33.92], [3.62, 6.48, 32.51], [0.4, 3.0, 32.54], [-6.05, 6.48, 31.13], [-2.82, 9.95, 31.13], [-2.84, 6.38, 29.76], [0.41, 10.01, 29.73], [-1.31, 11.62, 28.26], [-4.37, 8.21, 28.52], [-1.16, 1.33, 27.27], [1.25, 4.75, 25.71], [-1.79, 11.2, 25.57], [3.8, 6.63, 24.51], [-1.21, 4.74, 50.47], [-2.83, 6.47, 49.35], [-2.84, 3.04, 47.88], [0.41, 6.43, 47.88], [0.4, 3.0, 46.56], [3.62, 6.48, 46.62], [2.01, 8.21, 45.12], [-1.21, 4.74, 45.16], [-4.43, 4.74, 43.75], [-1.21, 8.21, 43.75], [-1.21, 4.74, 42.37], [2.01, 8.21, 42.34], [0.4, 9.95, 40.92], [-2.83, 6.48, 40.95], [-2.82, 3.0, 39.54], [0.4, 6.47, 39.54], [0.4, 3.0, 38.16], [3.62, 6.48, 38.13], [2.01, 8.22, 36.72], [-1.21, 4.74, 36.75], [-4.43, 4.74, 35.33], [-1.21, 8.21, 35.34], [-1.21, 4.74, 33.95], [2.01, 8.21, 33.92], [0.4, 9.95, 32.51], [-2.83, 6.48, 32.54], [-2.82, 3.0, 31.13], [0.4, 6.47, 31.13], [0.51, 3.09, 29.75], [3.62, 6.41, 29.77], [1.94, 8.12, 28.47], [-1.18, 4.75, 28.45], [-4.6, 5.48, 25.88], [-1.21, 8.11, 27.02], [2.3, 8.79, 25.8], [0.14, 9.75, 24.43]], "largest_force_eV_per_A": 0.043}, "notes_on_the_results": {"warnings": ["BiPO₄'s bare levels, and so the dipole, are those of its partly filled plane, and may be far from a real surface's. So may the line-up, where the crystals hardly bond.", "The slab of BaAgSb carries a field. The values are less sure for that.", "The joined cell has next to no gap in r²SCAN, so the offsets depend on how the states there are filled.", "The joined cell has rearranged, moving an atom of O in BiPO₄ by 4.5 Å and an atom of Ba in BaAgSb by 1.4 Å, and another search could end elsewhere.", "Alone, the slab of BiPO₄ has rearranged, moving an atom of O by 2.9 Å. Its bare levels are that slab's, and the work is measured against it.", "Another arrangement ties with the reported one, so its values could have come first.", "The comparison with measurements had no search of the whole zone, and took every spin–orbit shift from r²SCAN, so it doesn't test how the edges of BiPO₄ and BaAgSb are found here."], "why_null": "Values of valence_offset_eV, conduction_offset_eV, interface_dipole_eV, alignment and other_endings that aren't known to be sound are left out."}, "run_times": ["structure search with the learned potential PET-MAD and D3 (180 atoms): 1,008 s on 16 vCPUs (AMD EPYC).", "r²SCAN+rVV10 potentials and edges of a bulk crystal in our DFT code, 2 runs (6 to 18 atoms): 6 to 7 s each on 16 vCPUs (AMD EPYC).", "HSE06 band edges of a bulk crystal in our DFT code, 2 runs (6 to 18 atoms): 11 to 23 s each on 16 vCPUs (AMD EPYC).", "r²SCAN+rVV10 relaxation of a slab in our DFT code, 3 runs (72 to 180 atoms): 79 to 1,646 s each on 16 vCPUs (AMD EPYC).", "r²SCAN+rVV10 single point of a slab in our DFT code, 3 runs (72 to 180 atoms): 38 to 217 s each on 16 vCPUs (AMD EPYC, Intel Xeon).", "structure search with the learned potential PET-MAD and D3 (180 atoms): 690 s on 16 vCPUs (AMD EPYC).", "r²SCAN+rVV10 single point of a slab in our DFT code, 3 runs (180 atoms): 175 to 674 s each on 16 vCPUs (AMD EPYC, Intel Xeon).", "r²SCAN+rVV10 single point of a slab in our DFT code, 4 runs (72 to 108 atoms): 51 to 130 s each on 8 vCPUs (AMD EPYC, Intel Xeon).", "potentials and band edges of a bulk crystal in our DFT code, in r²SCAN+rVV10, 2 runs (6 to 18 atoms): 7 s each on 16 vCPUs (AMD EPYC, Intel Xeon).", "r²SCAN+rVV10 relaxation of a slab in our DFT code, 2 runs (180 atoms): 411 to 1,271 s each on 32 vCPUs (Intel Xeon).", "r²SCAN+rVV10 relaxation of a slab in our DFT code, 2 runs (108 atoms): 54 to 62 s each on 16 vCPUs (AMD EPYC).", "energies of bare slabs, with their faces cut and relaxed, in the learned potential PET-MAD with D3, 2 runs (108 atoms): 64 to 77 s each on 4 vCPUs (AMD EPYC).", "HSE06 band edges of BiPO₄, at listed points and over the zone, in our DFT code (18 atoms): 28 s on 16 vCPUs (AMD EPYC).", "HSE06 band edges of BiPO₄ over the zone, without and with spin–orbit coupling, each started from r²SCAN, in our DFT code (18 atoms): 442 s on 16 vCPUs (Intel Xeon).", "HSE06 band edges of BaAgSb, at listed points and over the zone, in our DFT code (6 atoms): 20 s on 16 vCPUs (Intel Xeon).", "HSE06 band edges of BaAgSb over the zone, without and with spin–orbit coupling, each started from r²SCAN, in our DFT code (6 atoms): 110 s on 16 vCPUs (Intel Xeon)."]}